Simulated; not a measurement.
{"material": "F-43m BN(110) on Immm Sr₂PdO₃(001)", "family": "junctions of semiconductors and insulators", "design": {"substrate": "Sr2PdO3", "film": "BN F-43m", "fit": 1}, "method": "One abrupt interface between two stoichiometric slabs in vacuum, at 0 K, with the film strained to the substrate. Indices are on the axes of each space group's standard setting. Each crystal was relaxed beforehand in r²SCAN+rVV10 in VASP. The learned potential PET-MAD ranked its faces and endings, and with D3 chose the arrangement, and but for magnetic metals and some other magnets set the film's thinning and inner displacements and each slab's far face, which DFT holds as they are. r²SCAN+rVV10 in our DFT code (PAW, 480 eV, dipole correction) relaxed up to 6 Å on each side of the interface, and the same atoms of each slab alone, for up to three pairs of endings. The values are those of the pair with the highest work of separation less the cost of its two cuts, which is the potential's less what the bare slabs gain in DFT. Band edges are those of the unstrained bulk crystals in HSE06, plus any spin–orbit shift from r²SCAN in VASP, lined up by the atoms' potentials in each slab's middle, and followed to the interface along any field there.", "check_against_measurements": {"summary": "The valence offsets were compared with published measurements on 103 pairs, whatever face was measured, and the conduction offsets on 40, many of them derived from measured gaps. They were 0.91 and 0.93 eV off (root mean square). Half of the valence offsets were within 0.38 eV, but 19 missed by over 1 eV, and the worst by 3.9 eV. Sorted afterwards, those with a face that is said to be made neutral by a partly filled plane, or with a warning of a field, did no better than predicting no change, and those with a gap of over 6 eV were about 1.2 eV off. The work and the dipole are unchecked. About a fifth of the library was added after this comparison: most of its magnets, ordered alloys and semimetals, every crystal of over 24 atoms, and those with Pr, Nd or a noble gas.", "properties": {"valence offset": {"bar": "missed, with a mean error in a change of 0.92 eV, against a bar of 0.35 and 1.76 for predicting no change", "least_change_taken_as_resolved": "0.95 eV"}, "conduction offset": {"bar": "missed, with a mean error in a change of 0.70 eV, against a bar of 0.35 and 1.42 for predicting no change", "least_change_taken_as_resolved": "0.95 eV"}}}, "known_limit": "Our DFT code often warns that a k-mesh, which is shifted off Γ, lacks the crystal's symmetry. For 107 bulk crystals with that warning, the HSE06 gaps were within 0.1 eV of VASP's. Its effect on the slabs is untested.", "warnings": ["Nothing tests how far the two crystals would react in time, or whether this interface could be grown. Other faces, endings or oxygen contents can give very different values."], "substrate": {"formula": "Sr2PdO3", "space_group": "Immm", "lattice_lengths_A": [3.518, 3.992, 12.779], "face": "(001)", "cells_in_the_ending": 1, "outer_planes_before_relaxing": "SrO, PdO at 2.0 Å", "on_the_relaxed_bare_face": "each element's outermost atom lies at a depth of 0.0 Å for O, 0.2 Å for Sr and 2.0 Å for Pd", "hse06_gap_eV": 2.03, "r2scan_rvv10_gap_without_spin_orbit_coupling_eV": 0.57, "spin_orbit_coupling_included": true, "bare_ionisation_energy_eV": 3.89, "bare_electron_affinity_eV": 1.86}, "film": {"formula": "BN", "space_group": "F-43m", "lattice_lengths_A": [3.611, 3.611, 3.611], "face": "(110)", "cells_in_the_ending": 1, "outer_planes_before_relaxing": "BN, BN at 1.3 Å, BN at 2.6 Å", "on_the_relaxed_bare_face": "each element's outermost atom lies at a depth of 0.0 Å for N and 0.2 Å for B", "note": "The lattice lengths are the unstrained crystal's, and the bare levels the strained film's.", "hse06_gap_eV": 5.79, "r2scan_rvv10_gap_without_spin_orbit_coupling_eV": 4.96, "spin_orbit_coupling_included": false, "bare_ionisation_energy_eV": 8.03, "bare_electron_affinity_eV": 2.23}, "fit": "3 cells of BN(110) on 2 of Sr₂PdO₃(001), with [001] along [100], in 28.1 Å² and 114 atoms; the film is strained by +4.2% and −2.5% in the plane and +0.6% along its normal", "values": {"valence_offset_eV": 0.02, "conduction_offset_eV": 3.78, "work_of_separation_J_per_m2": 1.16, "shortest_distance_across_A": 1.5, "interface_dipole_eV": 4.15, "alignment": "between types I and II, as the two valence edges are nearly level"}, "standard_errors": {}, "definitions": {"valence_offset_eV": "The film's valence edge less the substrate's.", "conduction_offset_eV": "The film's conduction edge less the substrate's.", "work_of_separation_J_per_m2": "The energy to part the interface into two relaxed slabs, with the film still strained.", "shortest_distance_across_A": "The shortest distance between an atom of the substrate and one of the film.", "interface_dipole_eV": "How far joining raises the film's levels against the substrate's, from where a common vacuum level puts them."}, "search": ["the learned potential PET-MAD, with D3's dispersion, relaxed 32 placings, and has a work of separation of 1.39 J/m² for this one", "Sr₂PdO₃ ends, before relaxing and in one cell of its face, in SrO, PdO at 2.0 Å", "BN ends, before relaxing and in one cell of its face, in BN, BN at 1.3 Å, BN at 2.6 Å"], "other_endings": [], "bonding": "shortest distance across 1.50 Å (B–O, the film's atom first); contacts within 1.17 times their covalent radii and 0.7 Å of both atoms' shortest: B–O 3.6 per nm² at 1.50 Å, N–Sr 14.2 per nm² at 2.48–3.07 Å, B–Sr 7.1 per nm² at 2.95–2.97 Å", "structure": {"cell_A": [[3.518, 0.0, 0.0], [0.0, 7.985, 0.0], [0.0, 0.0, 51.84]], "symbols": "O Sr Pd O Sr O O Sr Pd O Sr O O Sr Pd O Sr O O Sr Pd O Sr O O Sr Pd O Sr O O Sr Pd O Sr O O Sr Pd O Sr O O Sr Pd O Sr O B N B N B N B N B N B N B N B N B N B N B N B N B N B N B N B N B N B N B N B N B N B N B N B N B N B N B N B N B N B N B N B N B N", "substrate_atoms": 48, "positions_from_the_learned_potential_A": [[1.76, 2.0, 6.82], [3.52, 7.98, 6.96], [1.76, 1.99, 8.86], [1.75, 3.99, 8.78], [3.52, 3.99, 10.72], [1.76, 1.99, 10.91], [0.0, 3.99, 13.19], [1.76, 2.0, 13.36], [0.0, 3.99, 15.23], [0.0, 2.0, 15.23], [1.76, 2.0, 17.11], [0.0, 3.99, 17.28], [1.76, 2.0, 19.58], [3.52, 0.0, 19.74], [1.76, 2.0, 21.62], [1.76, 3.99, 21.62], [0.0, 3.99, 23.5], [1.76, 2.0, 23.67], [0.01, 7.98, 26.05], [1.74, 2.02, 26.14], [0.07, 0.0, 28.09], [3.42, 1.99, 28.05], [1.73, 2.15, 29.93], [0.33, 0.03, 30.6], [1.76, 5.99, 6.82], [3.52, 3.99, 6.96], [1.76, 5.99, 8.86], [1.75, 7.98, 8.78], [3.52, 7.98, 10.72], [1.76, 5.99, 10.91], [0.0, 7.98, 13.19], [1.76, 5.99, 13.36], [0.0, 7.98, 15.23], [0.0, 5.99, 15.23], [1.76, 5.99, 17.11], [0.0, 7.98, 17.28], [1.76, 5.99, 19.58], [3.52, 3.99, 19.74], [1.76, 5.99, 21.62], [1.76, 7.98, 21.62], [0.0, 7.98, 23.5], [1.76, 5.99, 23.67], [0.01, 4.0, 25.89], [1.75, 5.97, 26.15], [0.06, 4.0, 27.92], [3.43, 6.0, 28.1], [1.72, 5.83, 29.95], [0.08, 3.98, 29.89], [3.19, 0.03, 44.8], [2.56, 1.36, 45.02], [1.62, 1.36, 43.78], [0.76, 0.03, 43.76], [3.38, 0.03, 42.44], [2.5, 1.36, 42.46], [1.62, 1.36, 41.18], [0.74, 0.03, 41.18], [3.38, 0.03, 39.89], [2.5, 1.36, 39.89], [1.62, 1.36, 38.61], [0.74, 0.03, 38.61], [3.38, 0.03, 37.33], [2.5, 1.36, 37.33], [1.62, 1.36, 36.04], [0.74, 0.03, 36.04], [3.4, 0.03, 34.72], [2.5, 1.36, 34.76], [1.62, 1.34, 33.43], [0.77, 0.03, 33.41], [3.3, 0.03, 31.93], [2.54, 1.42, 32.21], [3.19, 2.7, 44.8], [2.56, 4.03, 45.02], [1.62, 4.03, 43.78], [0.76, 2.69, 43.76], [3.38, 2.69, 42.44], [2.5, 4.03, 42.46], [1.62, 4.03, 41.18], [0.74, 2.69, 41.18], [3.38, 2.69, 39.89], [2.5, 4.02, 39.89], [1.62, 4.03, 38.61], [0.74, 2.69, 38.61], [3.38, 2.69, 37.33], [2.5, 4.02, 37.33], [1.62, 4.03, 36.04], [0.74, 2.69, 36.04], [3.37, 2.68, 34.8], [2.49, 4.03, 34.79], [1.59, 4.03, 33.5], [0.75, 2.7, 33.49], [3.17, 2.71, 32.47], [2.51, 4.03, 32.26], [3.19, 5.36, 44.8], [2.56, 6.69, 45.02], [1.62, 6.69, 43.78], [0.76, 5.36, 43.76], [3.38, 5.36, 42.44], [2.5, 6.69, 42.46], [1.62, 6.69, 41.18], [0.74, 5.36, 41.18], [3.38, 5.36, 39.89], [2.5, 6.69, 39.89], [1.62, 6.69, 38.61], [0.74, 5.36, 38.61], [3.38, 5.36, 37.33], [2.5, 6.69, 37.33], [1.62, 6.69, 36.04], [0.74, 5.36, 36.04], [3.37, 5.37, 34.8], [2.5, 6.69, 34.76], [1.62, 6.72, 33.44], [0.74, 5.35, 33.49], [3.17, 5.34, 32.48], [2.54, 6.63, 32.21]], "relaxed_positions_A": [[1.76, 2.0, 6.82], [3.52, 7.98, 6.96], [1.76, 1.99, 8.86], [1.75, 3.99, 8.78], [3.52, 3.99, 10.72], [1.76, 1.99, 10.91], [0.0, 3.99, 13.19], [1.76, 2.0, 13.36], [0.0, 3.99, 15.23], [0.0, 2.0, 15.23], [1.76, 2.0, 17.11], [0.0, 3.99, 17.28], [1.76, 2.0, 19.58], [3.52, 0.0, 19.74], [1.76, 2.0, 21.62], [1.76, 3.99, 21.62], [0.0, 3.99, 23.5], [1.76, 2.0, 23.67], [0.03, 7.98, 26.07], [1.73, 2.03, 26.14], [0.07, 0.0, 28.1], [3.37, 1.99, 28.03], [1.73, 2.14, 29.95], [0.34, 0.02, 30.55], [1.76, 5.99, 6.82], [3.52, 3.99, 6.96], [1.76, 5.99, 8.86], [1.75, 7.98, 8.78], [3.52, 7.98, 10.72], [1.76, 5.99, 10.91], [0.0, 7.98, 13.19], [1.76, 5.99, 13.36], [0.0, 7.98, 15.23], [0.0, 5.99, 15.23], [1.76, 5.99, 17.11], [0.0, 7.98, 17.28], [1.76, 5.99, 19.58], [3.52, 3.99, 19.74], [1.76, 5.99, 21.62], [1.76, 7.98, 21.62], [0.0, 7.98, 23.5], [1.76, 5.99, 23.67], [0.0, 4.0, 25.87], [1.73, 5.96, 26.15], [0.07, 4.0, 27.93], [3.36, 6.0, 28.05], [1.72, 5.85, 29.96], [0.08, 3.99, 29.88], [3.2, 0.03, 44.79], [2.57, 1.36, 45.01], [1.63, 1.36, 43.77], [0.77, 0.03, 43.75], [3.39, 0.03, 42.43], [2.51, 1.36, 42.44], [1.63, 1.36, 41.17], [0.76, 0.02, 41.17], [3.39, 0.03, 39.88], [2.52, 1.36, 39.88], [1.63, 1.36, 38.6], [0.76, 0.02, 38.6], [3.39, 0.03, 37.32], [2.52, 1.36, 37.32], [1.63, 1.36, 36.03], [0.76, 0.02, 36.03], [3.4, 0.03, 34.72], [2.51, 1.35, 34.74], [1.63, 1.33, 33.42], [0.77, 0.02, 33.39], [3.32, 0.02, 31.95], [2.55, 1.42, 32.18], [3.2, 2.69, 44.79], [2.57, 4.02, 45.01], [1.63, 4.02, 43.77], [0.77, 2.69, 43.75], [3.39, 2.69, 42.43], [2.51, 4.02, 42.44], [1.63, 4.02, 41.17], [0.76, 2.69, 41.17], [3.39, 2.69, 39.88], [2.52, 4.02, 39.88], [1.63, 4.02, 38.6], [0.76, 2.69, 38.6], [3.39, 2.69, 37.32], [2.52, 4.02, 37.32], [1.63, 4.02, 36.03], [0.76, 2.69, 36.03], [3.37, 2.68, 34.79], [2.5, 4.02, 34.78], [1.6, 4.02, 33.49], [0.75, 2.69, 33.48], [3.18, 2.7, 32.47], [2.52, 4.02, 32.24], [3.2, 5.35, 44.79], [2.57, 6.68, 45.01], [1.63, 6.68, 43.77], [0.77, 5.35, 43.75], [3.39, 5.35, 42.43], [2.51, 6.68, 42.44], [1.63, 6.68, 41.17], [0.76, 5.35, 41.17], [3.39, 5.35, 39.88], [2.52, 6.68, 39.88], [1.63, 6.68, 38.6], [0.76, 5.35, 38.6], [3.39, 5.35, 37.32], [2.52, 6.68, 37.32], [1.63, 6.68, 36.03], [0.76, 5.35, 36.03], [3.37, 5.36, 34.79], [2.51, 6.68, 34.75], [1.63, 6.7, 33.42], [0.75, 5.35, 33.48], [3.18, 5.33, 32.48], [2.55, 6.62, 32.18]], "largest_force_eV_per_A": 0.231}, "run_times": ["structure search with the learned potential PET-MAD and D3 (114 atoms): 391 s on 16 vCPUs (AMD EPYC).", "r²SCAN+rVV10 potentials and edges of a bulk crystal in our DFT code, 2 runs (2 to 6 atoms): 5 s each on 16 vCPUs (AMD EPYC).", "HSE06 band edges of a bulk crystal in our DFT code, 2 runs (2 to 6 atoms): 6 to 12 s each on 16 vCPUs (AMD EPYC).", "r²SCAN+rVV10 relaxation of a slab in our DFT code, 3 runs (48 to 114 atoms): 40 to 722 s each on 16 vCPUs (Intel Xeon).", "r²SCAN+rVV10 single point of a slab in our DFT code, 3 runs (48 to 114 atoms): 22 to 244 s each on 16 vCPUs (Intel Xeon)."]}